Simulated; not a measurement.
{"film": "amorphous In–Zn oxide (In:Zn = 5:1)", "defect": "an added H₂ molecule", "series": "H₂ molecules in amorphous In–Zn oxide (In:Zn = 5:1), from site to site", "method": "Plane-wave PAW DFT in our DFT code, at the one k-point (¼, ¼, ¼) and at the film's own fixed lattice. r²SCAN found the structures, with the middle of a smooth cutoff at 330 eV in the searches and then at 540 eV. HSE06, DD-PBE0 and HISS are single points at those structures, at 510 eV. DD-PBE0 has 1/ε∞ = 0.244 of exact exchange, by the film's calculated ε∞, and HISS is a double range-separated hybrid. An even number of electrons was relaxed without spin, and then tested for a lower magnetic state in r²SCAN, but in the hybrids only at saddles with a narrow gap. \"HSE06, relaxed\" is no single point, but has each structure converged again in HSE06. At each charge DFT relaxed starting structures about the site, and for a full shell that stayed there a learned potential proposed more. The lowest form at the site was taken, which needn't be the lowest in the cell. Where hops were searched, it then settled, step by step, into any lower minimum that it reaches with its electrons kept, either over less than 0.2 eV or, if that minimum is no hop away, by a way no higher than its lowest hop. Values are for the settled form unless they say otherwise. Only intact H₂ was searched, and a split pair may lie lower. Its turning is treated as a harmonic vibration, which is crude in a wide void. A hop moves an O or H by over 1.5 Å to another site, or changes what an H is bonded to. It keeps any trapped electrons at every minimum and saddle on its way, and in r²SCAN has a barrier back of at least 0.15 eV. Its barrier is r²SCAN's highest saddle over the start, with no zero-point energy or correction for images. Where it has several, those within 0.1 eV of that one were tested too, and some lower ones, as where its prefactor is large. Its rate adds the waiting time over any of them that lengthens the wait by a quarter or more in some method. An untested one may still be the slowest. A rate is along that one way, and counts no time in any minimum but the start. A hop's end may fall further. A single hop may be undone, so these aren't the activation energies of diffusion. Climbing-image nudged elastic bands (NEBs) ran towards the likeliest neighbouring minima. A saddle was sought at each hump, and any that converged was relaxed down both sides, until saddles, or NEBs with no hump, joined the two ends, or a few rounds had run. The lowest hops found are given, with each sort of end in turn. Rates are from harmonic transition-state theory with quantum modes and no thermal expansion, times Skodje and Truhlar's tunnelling factor for a parabolic barrier. A prefactor is one saddle's rate divided by exp(−barrier/kT), so it includes the zero-point energy, which the barrier leaves out. Every method's rate has r²SCAN's prefactor, in which any other mode within 15 cm⁻¹ of zero counts as 15. The modes are the whole cell's, at the lower cutoff. Structures and charges are r²SCAN's. In, Ga and Zn count as bonded to O within 2.65, 2.35 and 2.5 Å, and to H within 2.45, 2.2 and 2.25. A bond to O is broken or made if it passes that by 0.15 Å on both sides. Coordinates are in Å from the O, the vacant site, the H or the middle of two H.", "film's_making": "The film is modelled by 7 cubic, periodic and stoichiometric cells of 174 atoms, with no surface and no hydrogen of their own. A learned potential cooled each from a melt, at 30 K/ps from 1,900 to 700 K, at no pressure. Most compositions were cooled more slowly, but those like this one then tend to crystallise. 1 more of this film's cells was dropped for beginning to crystallise. r²SCAN relaxed the cells to zero pressure, though a cube keeps a shear stress of about 1 GPa, and aged them: it put a vacancy (neutral, and +2) or a proton at each O, or a hydride beside each metal atom, relaxed, undid that and relaxed again, and kept any form that was over 0.04 eV lower with no O–O or metal–metal bond. A wider search can still find lower ones. A sputtered or ALD film isn't made so, and its structure may differ.", "known_errors": "At 34 sites r²SCAN's search was repeated with twice the effort and another seed. Of their 50 lowest barriers, 37 stayed within 0.05 eV. The rest moved by a median of 24%, and three several-fold, mostly as the defect began in another form. At the full cutoff and with opposite finite differences, 12 hops' r²SCAN prefactors moved by 0.08 of a decade (root mean square; 20%), but the harmonic approximation itself wasn't tested. Converged again in cells eight times as large, in r²SCAN at the lower cutoff, 61 barriers moved by 0.10 eV (root mean square; 12% of their mean), and most where the defect rearranges the film widely. Nine more had saddles whose filled level lay over r²SCAN's conduction edge or within 0.3 eV of it, and at least four of those ionised. Even with their electrons kept at the defect, the nine fell by 25% on average (17% in HSE06 at those structures), and two by over 75%. At the same structures, 31 r²SCAN barriers differed in VASP by 0.05 eV (root mean square; 6%). Against the RPA at the same structures, 36 barriers of defects with H were on average 12% lower in r²SCAN, and 7 to 8% in HSE06 and DD-PBE0, while HISS's scattered by 12%. For 24 of bare vacancies, the root mean square difference was 5% in HSE06 and DD-PBE0, 10% in r²SCAN and 14% in HISS.", "lab_check": "We found no measured barrier or rate that is known to be this defect's, so these values are unchecked. Models of films' anneals and transistors' drift that were built on like calculations have missed their tests against measurements.", "cell": {"atoms": "In60 Zn12 O102", "side_Å": 13.24, "film's_density_g/cm³": 6.63}, "site": "cell 5, site 156, an O that was chosen beside its cell's widest void", "charges": [{"charge": "0", "start": {"hydrogen_is": "H₂", "hydrogen": [{"nearest_O_Å": 2.232, "other_H_Å": 0.749, "Bader_charge_e": 0.01}, {"nearest_O_Å": 2.239, "other_H_Å": 0.749, "Bader_charge_e": -0.04}]}, "search": "33 relaxations at neighbouring places, 30 NEBs and 37 saddles", "ionising": "It can give electrons to the conduction band, as it becomes two hydroxyls. In r²SCAN the lowest such way found has its top 1.80 eV over the start. That is only an upper bound, and has no rate, since the band lies well over its true edge at this k-point.", "hops": [{"hop": "from H₂ to one H on metal and a hydroxyl", "saddles_on_the_way": 1, "H_moves_Å": [1.38, 1.55], "film's_change": {"furthest_move": "O by 1.73 Å", "move_over_0.5_Å": "1 O", "bonds_broken": "2 In–O", "bonds_made": "1 In–O"}, "saddle": {"its_unstable_mode_moves_most": "H", "hydrogen": [{"nearest_O_Å": 1.207, "next_O_Å": 2.48, "between_those_O_Å": 3.03, "nearest_O's_metals": "In at 2.09 Å (5 O), In at 2.27 Å (5 O), In at 2.32 Å (6 O)", "other_H_Å": 1.059, "Bader_charge_e": 0.42}, {"nearest_O_Å": 2.259, "its_metals": "In at 2.15 Å (6 O)", "other_H_Å": 1.059, "Bader_charge_e": -0.42}], "atoms_within_3.5_Å_of_the_moving_H_xyz": "H 0.00 0.00 0.00; H 0.88 -0.40 -0.43; O -1.09 0.36 0.36; O 1.56 0.88 1.72; In -1.53 1.55 -1.31; O 0.70 2.35 -0.98; In -1.84 -1.73 1.01; Zn 0.72 -0.68 2.70; In 2.90 -0.17 0.29; O 1.84 -1.80 1.53; O -1.17 -0.77 2.76; In -1.50 1.35 2.36; O -2.15 -2.13 -1.07; In 1.58 2.80 0.92", "imaginary_wavenumber_cm⁻¹": 1077}, "end": {"hydrogen_is": "one H on metal and a hydroxyl", "hydrogen": [{"nearest_O_Å": 0.979, "next_O_Å": 2.05, "between_those_O_Å": 2.93, "nearest_O's_metals": "In at 2.12 Å (5 O), In at 2.33 Å (5 O), In at 2.44 Å (6 O)", "other_H_Å": 2.859, "Bader_charge_e": 0.59}, {"nearest_O_Å": 2.555, "its_metals": "In at 1.84 Å (5 O), In at 2.27 Å (5 O), In at 2.32 Å (5 O)", "other_H_Å": 2.859, "Bader_charge_e": -0.45}]}, "end_over_the_start_eV": {"r²SCAN": -0.19, "HSE06": -0.25, "DD-PBE0": -0.25, "HISS": -0.17, "HSE06, relaxed": -0.23}, "barrier_eV": {"r²SCAN": 0.73, "HSE06": 0.78, "DD-PBE0": 0.78, "HISS": 0.91, "HSE06, relaxed": 0.78}, "barrier's_range_across_methods": {"eV": 0.17, "percent_of_their_mean": 22}, "zero-point_change_eV": -0.07, "rates": {"100 °C": {"prefactor_THz": 42.0, "log10_of_the_rate_per_second": {"r²SCAN": 3.7, "HSE06": 3.1, "DD-PBE0": 3.1, "HISS": 1.4, "HSE06, relaxed": 3.0}, "range_in_decades": 2.3, "H's_rate_over_D's": 4.8}, "250 °C": {"prefactor_THz": 12.0, "log10_of_the_rate_per_second": {"r²SCAN": 6.0, "HSE06": 5.6, "DD-PBE0": 5.6, "HISS": 4.3, "HSE06, relaxed": 5.5}, "range_in_decades": 1.7, "H's_rate_over_D's": 3.2}, "400 °C": {"prefactor_THz": 6.0, "log10_of_the_rate_per_second": {"r²SCAN": 7.3, "HSE06": 7.0, "DD-PBE0": 6.9, "HISS": 6.0, "HSE06, relaxed": 6.9}, "range_in_decades": 1.3, "H's_rate_over_D's": 2.6}}}, {"hop": "from H₂ to one H on metal and a hydroxyl", "saddles_on_the_way": 1, "H_moves_Å": [1.79, 0.89], "film's_change": {"furthest_move": "O by 1.70 Å", "move_over_0.5_Å": "1 O", "bonds_broken": "2 In–O", "bonds_made": "1 In–O"}, "saddle": {"its_unstable_mode_moves_most": "H", "hydrogen": [{"nearest_O_Å": 2.222, "its_metals": "In at 2.06 Å (5 O)", "other_H_Å": 0.952, "Bader_charge_e": -0.38}, {"nearest_O_Å": 1.288, "next_O_Å": 2.59, "between_those_O_Å": 2.78, "nearest_O's_metals": "In at 2.09 Å (5 O), In at 2.10 Å (5 O), In at 2.22 Å (5 O)", "other_H_Å": 0.952, "Bader_charge_e": 0.36}], "atoms_within_3.5_Å_of_the_moving_H_xyz": "H 0.00 0.00 0.00; H 0.40 0.30 0.81; O -0.28 -0.60 -1.10; In 1.72 -1.43 -0.58; O 2.28 0.49 -1.15; In -1.53 -2.21 -0.60; In -0.75 0.65 -2.71; O 0.43 -2.85 0.27; In 2.10 0.46 1.97; O -0.16 2.92 0.55; In 1.57 2.53 -0.73; O -2.53 1.23 -1.58; In -2.41 2.13 0.34; O -2.29 1.07 2.07; O 0.19 2.37 -2.31; O 0.95 -1.14 3.06; O -3.08 -1.46 0.53", "imaginary_wavenumber_cm⁻¹": 847}, "end": {"hydrogen_is": "one H on metal and a hydroxyl", "hydrogen": [{"nearest_O_Å": 2.403, "its_metals": "In at 1.83 Å (5 O), In at 2.35 Å (5 O)", "other_H_Å": 1.714, "Bader_charge_e": -0.47}, {"nearest_O_Å": 0.975, "next_O_Å": 2.73, "between_those_O_Å": 2.86, "nearest_O's_metals": "In at 2.13 Å (5 O), In at 2.16 Å (5 O), In at 2.31 Å (5 O)", "other_H_Å": 1.714, "Bader_charge_e": 0.57}]}, "end_over_the_start_eV": {"r²SCAN": 0.15, "HSE06": 0.1, "DD-PBE0": 0.1, "HISS": 0.19, "HSE06, relaxed": 0.12}, "barrier_eV": {"r²SCAN": 0.79, "HSE06": 0.85, "DD-PBE0": 0.85, "HISS": 0.99, "HSE06, relaxed": 0.87}, "barrier's_range_across_methods": {"eV": 0.2, "percent_of_their_mean": 23}, "zero-point_change_eV": -0.06, "rates": {"100 °C": {"prefactor_THz": 37.0, "log10_of_the_rate_per_second": {"r²SCAN": 2.9, "HSE06": 2.1, "DD-PBE0": 2.0, "HISS": 0.2, "HSE06, relaxed": 1.9}, "range_in_decades": 2.7, "H's_rate_over_D's": 3.0}, "250 °C": {"prefactor_THz": 16.0, "log10_of_the_rate_per_second": {"r²SCAN": 5.6, "HSE06": 5.0, "DD-PBE0": 5.0, "HISS": 3.6, "HSE06, relaxed": 4.8}, "range_in_decades": 1.9, "H's_rate_over_D's": 2.5}, "400 °C": {"prefactor_THz": 9.5, "log10_of_the_rate_per_second": {"r²SCAN": 7.1, "HSE06": 6.6, "DD-PBE0": 6.6, "HISS": 5.6, "HSE06, relaxed": 6.5}, "range_in_decades": 1.5, "H's_rate_over_D's": 2.2}}}, {"hop": "H₂ moves to another place", "saddles_on_the_way": 2, "H_moves_Å": [4.97, 4.25], "film's_change": {"furthest_move": "O by 1.23 Å", "move_over_0.5_Å": "1 O", "bonds_broken": "1 In–O", "bonds_made": "1 In–O"}, "saddle": {"its_unstable_mode_moves_most": "H", "hydrogen": [{"nearest_O_Å": 1.878, "its_metals": "In at 2.36 Å (5 O)", "other_H_Å": 0.754, "Bader_charge_e": 0.02}, {"nearest_O_Å": 2.024, "other_H_Å": 0.754, "Bader_charge_e": -0.05}], "atoms_within_3.5_Å_of_the_moving_H_xyz": "H 0.00 0.00 0.00; H 0.51 0.10 0.54; O -1.11 1.26 -1.12; In 0.43 0.50 -2.37; In -0.62 -1.37 1.99; In -1.18 2.04 0.91; O 1.22 -0.38 2.21; O -2.00 -1.62 0.40; O 2.35 -0.23 -1.21; O 0.19 -1.48 -2.40; O -1.66 0.40 2.50; In -2.95 -0.12 -0.80; In 2.90 -0.67 0.89; In -1.17 -2.74 -1.53", "imaginary_wavenumber_cm⁻¹": 235}, "end": {"hydrogen_is": "H₂", "hydrogen": [{"nearest_O_Å": 2.259, "its_metals": "In at 2.41 Å (5 O)", "other_H_Å": 0.749, "Bader_charge_e": 0.02}, {"nearest_O_Å": 2.327, "its_metals": "In at 2.43 Å (5 O)", "other_H_Å": 0.749, "Bader_charge_e": -0.05}]}, "end_over_the_start_eV": {"r²SCAN": 0.65, "HSE06": 0.61, "DD-PBE0": 0.61, "HISS": 0.61, "HSE06, relaxed": 0.61}, "barrier_eV": {"r²SCAN": 0.88, "HSE06": 0.81, "DD-PBE0": 0.81, "HISS": 0.78, "HSE06, relaxed": 0.81}, "barrier's_range_across_methods": {"eV": 0.1, "percent_of_their_mean": 12}, "zero-point_change_eV": 0.05, "rates": {"100 °C": {"prefactor_THz": 1.2, "log10_of_the_rate_per_second": {"r²SCAN": 0.2, "HSE06": 1.2, "DD-PBE0": 1.1, "HISS": 1.5, "HSE06, relaxed": 1.2}, "range_in_decades": 1.3, "H's_rate_over_D's": 1.2}, "250 °C": {"prefactor_THz": 1.6, "log10_of_the_rate_per_second": {"r²SCAN": 3.7, "HSE06": 4.4, "DD-PBE0": 4.4, "HISS": 4.6, "HSE06, relaxed": 4.4}, "range_in_decades": 1.0, "H's_rate_over_D's": 1.3}, "400 °C": {"prefactor_THz": 1.7, "log10_of_the_rate_per_second": {"r²SCAN": 5.6, "HSE06": 6.2, "DD-PBE0": 6.2, "HISS": 6.4, "HSE06, relaxed": 6.2}, "range_in_decades": 0.7, "H's_rate_over_D's": 1.3}}}]}], "note_on_the_runs": "A run of rough relaxations has up to four, with the time of all and the steps of the longest.", "run_times": ["rough r²SCAN relaxations of a search, in our DFT code, 9 runs (176 atoms): 154 to 670 s each on 8 vCPUs (AMD EPYC, Intel Xeon).", "rough r²SCAN bands, with their saddles and descents, in our DFT code, 30 runs (176 atoms): 270 to 3,601 s each on 8 vCPUs (AMD EPYC, Intel Xeon).", "r²SCAN saddle search and single point, in our DFT code, 4 runs (176 atoms): 213 to 632 s each on 8 vCPUs (AMD EPYC).", "single points in HSE06, DD-PBE0, HISS, with the search for lower states, in our DFT code, 6 runs (176 atoms): 38 to 49 s each on one H200.", "HSE06 saddle search and single point, in our DFT code, 3 runs (176 atoms): 28 to 33 s each on one H200.", "r²SCAN relaxation and single point, in our DFT code, 3 runs (176 atoms): 164 to 223 s each on 8 vCPUs (AMD EPYC).", "HSE06 relaxation and single point, in our DFT code, 3 runs (176 atoms): 22 to 26 s each on one H200.", "the whole cell's rough r²SCAN force constants, by finite differences, in our DFT code, 4 runs (176 atoms): 197 to 248 s each on one H200."]}